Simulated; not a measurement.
{"formula": "CsMgAt3", "space_group": "P6_3/mmc", "property": "relaxed structure and formation energy", "method": {"name": "r²SCAN+rVV10", "program": "our DFT code", "known_error": "On compounds with a large volume per atom in our tests, it missed measured formation enthalpies by 0.06 eV per atom and volumes by 1.7% on average."}, "notes": ["A learned potential took the relaxation's first steps, and DFT finished it. No distortion of lower symmetry was looked for, except any that an order of spins or orbitals brings, so the crystal may be unstable against one.", "The values with spin–orbit coupling rest on a further run, with no atom moved. All the others leave it out. In our tests on six compounds, our DFT code and VASP differed by 0.01 eV per atom on average in the coupling's effect on the formation energy.", "The hull is built from a list of measured and predicted phases of these elements, in the same method. Most of those were relaxed by a learned potential and then loosely by DFT, which in a few left the potential's cell as it was.", "Nearly all the compounds of At from which the hull is built are copies of like elements' compounds, so a missing competing phase is likelier than usual.", "Spin–orbit coupling, left out unless a result names it, is strong in At. In our r²SCAN tests it raised four astatides' formation energies by 0.2 eV per At atom, lowered KAtF₄'s by as much, and narrowed the astatides' gaps by up to 0.9 eV.", "Astatine has no stable isotope, so this crystal is radioactive.", "The gap in r²SCAN+rVV10 is typically 20 to 30% too narrow, by our tests.", "With spin–orbit coupling a gap in r²SCAN+rVV10 is usually too narrow, so it needn't be nearer the real one than the gap without."], "structure": {"cell": {"a": 8.385, "c": 7.123}, "sites": [["Cs", "2c", "1/3", "2/3", 0.25], ["Mg", "2a", 0, 0, 0], ["At", "6h", 0.8325, 0.665, 0.25]], "relaxed_in": "r²SCAN+rVV10", "before_relaxation": {"source": "a guess, made by putting other elements into another crystal's structure, with its cell estimated from like compounds, by learned potentials and a fit to DFT's volumes", "space_group": "P6_3/mmc", "cell": {"a": 8.527, "c": 7.248}, "sites": [["Cs", "2c", "1/3", "2/3", 0.25], ["Mg", "2a", 0, 0, 0], ["At", "6h", 0.8355, 0.671, 0.25]]}}, "values": {"formation_energy_eV_per_atom": -1.233, "energy_above_hull_meV_per_atom": 0, "band_gap_eV": 2.78, "gap_is_direct": true, "least_direct_gap_eV": 2.78, "density_g_per_cm3": 6.03, "volume_Å3_per_atom": 43.37, "magnetic_order": "none", "formation_energy_with_spin_orbit_eV_per_atom": -1.109, "band_gap_with_spin_orbit_eV": 2.25, "least_direct_gap_with_spin_orbit_eV": 2.27, "dimensions_of_bonding": 3, "is_polar": false, "nearest_neighbours_Å": {"Mg–At": 3.01, "Cs–At": 4.19}, "neighbours": {"Cs": "12 At (6 at 4.19 and 6 at 4.30 Å) [CsAt₁₂ anticuboctahedron]", "Mg": "6 At at 3.01 Å [MgAt₆ octahedron]", "At": "2 Mg at 3.01 Å (72° apart) and 4 Cs (2 at 4.19 and 2 at 4.30 Å)"}, "shortest_distances_of_other_pairs_Å": {"Mg–Mg": 3.56}, "lowest_mixture_of_other_formulas": [{"formula": "Cs3MgAt5", "space_group": "I4/mcm", "share_of_atoms": 0.6, "formation_energy_eV_per_atom": -1.4, "structure_is_by_analogy": true}, {"formula": "MgAt2", "space_group": "P-3m1", "share_of_atoms": 0.4, "formation_energy_eV_per_atom": -0.958, "structure_is_by_analogy": true}], "energy_above_that_mixture_meV_per_atom": -10}, "notes_on_the_results": {"notes": ["The formation energy is relative to bcc Cs, hcp Mg and solid At₂ (a calculated form, as the solid has never been made).", "Another structure of this formula, one built by analogy with a form of CsSrI₃, in space group Cmcm, lies 41 meV per atom above the crystal.", "The relaxed crystal is itself among the listed phases, one built by analogy with a form of CsMgI₃.", "No moments survive from a start with parallel spins.", "The band gap is direct, at Γ."]}, "run_times": {"relaxation_and_ground_state": ["The learned potential PET-MAD, first guess at the structure, which DFT may not use (10 atoms): 10 s on 4 vCPUs (AMD EPYC).", "Our DFT code, r²SCAN+rVV10 single point, 2 runs (10 atoms): 23 s (3×3×3 k-mesh) and 2.0 min (36 k-points, spin-polarised) on 4 vCPUs (Intel Xeon).", "Our DFT code, r²SCAN+rVV10 relaxation (10 atoms, 36 k-points, 17 steps): 7.7 min on 4 vCPUs (Intel Xeon).", "Our DFT code, r²SCAN+rVV10 relaxation (10 atoms, 150 k-points, 2 steps): 37 s on 16 vCPUs (Intel Xeon).", "Our DFT code, r²SCAN+rVV10 single point with band energies (10 atoms, 36 k-points, bands at 40 k-points): 12 s on 16 vCPUs (Intel Xeon).", "Our DFT code, r²SCAN+rVV10 single point with band energies (10 atoms, 36 k-points, bands at 3 k-points): 34 s on 4 vCPUs (Intel Xeon).", "Our DFT code, r²SCAN+rVV10+SOC single point with band energies, 2 runs (10 atoms, 3×3×3 k-mesh): 1.8 min (bands at 8 k-points) and 6.0 min (with a search for the band edges over many further k-points) on 16 vCPUs (Intel Xeon).", "Together these used 3.0 vCPU-hours."]}}